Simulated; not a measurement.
{"series": "Wet etching of In(OH)₂(H₂O)–AsH₂ by H₃O⁺ (hydrolysis)", "what_changes": "the number of explicit waters", "about": "These values are gathered from the members' own records, and the series may have further members that aren't given here. A pair of members is compared in the methods that have both. The methods disagree on it if two put it in opposite orders, each by more than any stated margin, and it's otherwise too close to tell if one is within that margin. Signs are counted likewise. A percentage is null where the mean size is within the margin. Agreement between methods doesn't show that they're right.", "quantities": [{"quantity": "the free-energy barrier at 25 °C, in kJ/mol, as the largest rise from the separate reactants, their complex or an intermediate", "methods_and_checks": ["Each cluster is a free molecule, whose name gives the bond that breaks after a dash, or as atoms 1 and 2 of its SMILES, and one step's rate isn't a film's etch rate. The functionals' values are def2-TZVPD single points by PySCF 2.15.1, in SMD water unless another continuum is named, on B3LYP-D4's structures, which a learned potential proposed, and with B3LYP-D4's vibrations. Any CCSD(T) is Psi4 1.11's DLPNO, with MP2's correction to the basis limit and ωB97M-V's solvation. The separate reactants are the cluster alone, and the etchant with its waters, each at 1 mol/L but for water, which is pure. Every method's barrier is along the path whose top is the lowest found by ωB97M-V, though it may start from a minimum beside that path, and every method's highest free energy is on that same path, which needn't be the lowest by the other methods. These calculations missed their check against measurements. ωB97M-V's barriers are 13 kJ/mol (17%) off on average for molecules in water, and order 49 of 53 clearly different pairs rightly, but its differences are about as far off as the measured ones are large. Against films' etch rates it's 27 kJ/mol (30%) off for Si, Ge and their compounds, and 44 (54%) too low for metals' oxides. It orders only 24 of 35 clear pairs of films rightly, and wrongly makes nitride faster than silica in dilute HF, and Ge slower than Si in H₂O₂.", "A metal starts with at most four neighbours here, fewer than it has in many solids, and so may react far more easily than its film. Its levels include its uptake of water, which is taken to be fast, so they aren't like for like with a nonmetal's. It can take up only the case's own few waters, which it shares with any second metal, so it may still have too few.", {"for": ["no further water molecules", "1 further water molecule"], "about": "The continuum alone hydrates a small ion too weakly, so with few waters the separate reactants lie too high, by tens of kJ/mol where there are none, and the levels above them are too low. The barrier can still be much higher, with so little water to carry a proton or hydrate the group that leaves."}, "Water's own path also runs in such a bath, so a barrier above water's doesn't mean that this etchant slows the step."], "members": [{"member": "no further water molecules", "note": "Hydrolysis.", "ωB97M-V": 124.6, "PBE0-D3(BJ)": 107.0, "r²SCAN-D4": 108.9, "LC-ωPBE-D3(BJ)": 104.5, "CCSD(T)": 130.1, "ωB97M-V in C-PCM": 144.5}, {"member": "1 further water molecule", "note": "Hydrolysis.", "ωB97M-V": 115.9, "PBE0-D3(BJ)": 92.2, "r²SCAN-D4": 99.7, "LC-ωPBE-D3(BJ)": 96.0, "ωB97M-V in C-PCM": 142.1}, {"member": "2 further water molecules", "note": "Hydrolysis.", "ωB97M-V": 104.5, "PBE0-D3(BJ)": 86.5, "r²SCAN-D4": 90.9, "LC-ωPBE-D3(BJ)": 81.9, "ωB97M-V in C-PCM": 124.3}, {"member": "3 further water molecules", "note": "Hydrolysis.", "ωB97M-V": 100.6, "PBE0-D3(BJ)": 88.7, "r²SCAN-D4": 87.1, "LC-ωPBE-D3(BJ)": 79.9, "CCSD(T)": 106.5, "ωB97M-V in C-PCM": 110.4}, {"member": "4 further water molecules", "note": "Hydrolysis.", "ωB97M-V": 95.8, "PBE0-D3(BJ)": 84.9, "r²SCAN-D4": 82.8, "LC-ωPBE-D3(BJ)": 74.4, "ωB97M-V in C-PCM": 113.0}, {"member": "6 further water molecules", "note": "Hydrolysis. Its record lists a doubt.", "ωB97M-V": 94.6, "PBE0-D3(BJ)": 83.9, "r²SCAN-D4": 80.4, "LC-ωPBE-D3(BJ)": 74.2, "ωB97M-V in C-PCM": 109.7}], "agreement": {"margin": 4.0, "all methods": {"on_each_member's_sign": {"agree": 6, "disagree": 0}, "on_each_pair's_order": {"agree": 7, "disagree": 0, "too_close_to_tell": 8}}, "PBE0-D3(BJ) against ωB97M-V": {"on_each_member's_sign": {"agree": 6, "disagree": 0}, "on_each_pair's_order": {"agree": 9, "disagree": 0, "too_close_to_tell": 6}, "mean_difference": -15.5, "mean_absolute_difference_as_percent_of_the_mean_size": 14.6, "mean_absolute_difference_in_changes_between_members_as_percent_of_their_mean_size": 43.0}, "r²SCAN-D4 against ωB97M-V": {"on_each_member's_sign": {"agree": 6, "disagree": 0}, "on_each_pair's_order": {"agree": 13, "disagree": 0, "too_close_to_tell": 2}, "mean_difference": -14.4, "mean_absolute_difference_as_percent_of_the_mean_size": 13.6, "mean_absolute_difference_in_changes_between_members_as_percent_of_their_mean_size": 10.8}, "LC-ωPBE-D3(BJ) against ωB97M-V": {"on_each_member's_sign": {"agree": 6, "disagree": 0}, "on_each_pair's_order": {"agree": 13, "disagree": 0, "too_close_to_tell": 2}, "mean_difference": -20.8, "mean_absolute_difference_as_percent_of_the_mean_size": 19.7, "mean_absolute_difference_in_changes_between_members_as_percent_of_their_mean_size": 8.3}, "ωB97M-V in C-PCM against ωB97M-V": {"on_each_member's_sign": {"agree": 6, "disagree": 0}, "on_each_pair's_order": {"agree": 10, "disagree": 0, "too_close_to_tell": 5}, "mean_difference": 18.0, "mean_absolute_difference_as_percent_of_the_mean_size": 17.0, "mean_absolute_difference_in_changes_between_members_as_percent_of_their_mean_size": 46.2}, "CCSD(T) against ωB97M-V": {"on_each_member's_sign": {"agree": 2, "disagree": 0}, "on_each_pair's_order": {"agree": 1, "disagree": 0}, "mean_difference": 5.7, "mean_absolute_difference_as_percent_of_the_mean_size": 5.1, "mean_absolute_difference_in_changes_between_members_as_percent_of_their_mean_size": 1.7}}}, {"quantity": "the path's highest free energy above the separate reactants at 25 °C, in kJ/mol", "methods_and_checks": ["Each cluster is a free molecule, whose name gives the bond that breaks after a dash, or as atoms 1 and 2 of its SMILES, and one step's rate isn't a film's etch rate. The functionals' values are def2-TZVPD single points by PySCF 2.15.1, in SMD water unless another continuum is named, on B3LYP-D4's structures, which a learned potential proposed, and with B3LYP-D4's vibrations. Any CCSD(T) is Psi4 1.11's DLPNO, with MP2's correction to the basis limit and ωB97M-V's solvation. The separate reactants are the cluster alone, and the etchant with its waters, each at 1 mol/L but for water, which is pure. Every method's barrier is along the path whose top is the lowest found by ωB97M-V, though it may start from a minimum beside that path, and every method's highest free energy is on that same path, which needn't be the lowest by the other methods. These calculations missed their check against measurements. ωB97M-V's barriers are 13 kJ/mol (17%) off on average for molecules in water, and order 49 of 53 clearly different pairs rightly, but its differences are about as far off as the measured ones are large. Against films' etch rates it's 27 kJ/mol (30%) off for Si, Ge and their compounds, and 44 (54%) too low for metals' oxides. It orders only 24 of 35 clear pairs of films rightly, and wrongly makes nitride faster than silica in dilute HF, and Ge slower than Si in H₂O₂.", "A metal starts with at most four neighbours here, fewer than it has in many solids, and so may react far more easily than its film. Its levels include its uptake of water, which is taken to be fast, so they aren't like for like with a nonmetal's. It can take up only the case's own few waters, which it shares with any second metal, so it may still have too few.", {"for": ["no further water molecules", "1 further water molecule"], "about": "The continuum alone hydrates a small ion too weakly, so with few waters the separate reactants lie too high, by tens of kJ/mol where there are none, and the levels above them are too low. The barrier can still be much higher, with so little water to carry a proton or hydrate the group that leaves."}, "Water's own path also runs in such a bath, so a barrier above water's doesn't mean that this etchant slows the step."], "members": [{"member": "no further water molecules", "ωB97M-V": 25.3, "PBE0-D3(BJ)": 8.2, "r²SCAN-D4": 9.3, "LC-ωPBE-D3(BJ)": 7.6, "CCSD(T)": 34.7, "ωB97M-V in C-PCM": 23.5}, {"member": "1 further water molecule", "ωB97M-V": 56.2, "PBE0-D3(BJ)": 43.5, "r²SCAN-D4": 45.8, "LC-ωPBE-D3(BJ)": 42.9, "ωB97M-V in C-PCM": 60.7}, {"member": "2 further water molecules", "ωB97M-V": 52.2, "PBE0-D3(BJ)": 36.3, "r²SCAN-D4": 38.0, "LC-ωPBE-D3(BJ)": 35.8, "ωB97M-V in C-PCM": 57.6}, {"member": "3 further water molecules", "ωB97M-V": 60.1, "PBE0-D3(BJ)": 50.5, "r²SCAN-D4": 43.1, "LC-ωPBE-D3(BJ)": 48.3, "CCSD(T)": 72.3, "ωB97M-V in C-PCM": 58.0}, {"member": "4 further water molecules", "ωB97M-V": 47.6, "PBE0-D3(BJ)": 36.9, "r²SCAN-D4": 31.2, "LC-ωPBE-D3(BJ)": 31.9, "ωB97M-V in C-PCM": 48.0}, {"member": "6 further water molecules", "ωB97M-V": 46.9, "PBE0-D3(BJ)": 36.2, "r²SCAN-D4": 26.6, "LC-ωPBE-D3(BJ)": 34.8, "ωB97M-V in C-PCM": 45.0}], "agreement": {"margin": 4.0, "all methods": {"on_each_member's_sign": {"agree": 6, "disagree": 0}, "on_each_pair's_order": {"agree": 9, "disagree": 0, "too_close_to_tell": 6}}, "PBE0-D3(BJ) against ωB97M-V": {"on_each_member's_sign": {"agree": 6, "disagree": 0}, "on_each_pair's_order": {"agree": 10, "disagree": 0, "too_close_to_tell": 5}, "mean_difference": -12.8, "mean_absolute_difference_as_percent_of_the_mean_size": 26.6, "mean_absolute_difference_in_changes_between_members_as_percent_of_their_mean_size": 26.7}, "r²SCAN-D4 against ωB97M-V": {"on_each_member's_sign": {"agree": 6, "disagree": 0}, "on_each_pair's_order": {"agree": 12, "disagree": 0, "too_close_to_tell": 3}, "mean_difference": -15.7, "mean_absolute_difference_as_percent_of_the_mean_size": 32.7, "mean_absolute_difference_in_changes_between_members_as_percent_of_their_mean_size": 28.2}, "LC-ωPBE-D3(BJ) against ωB97M-V": {"on_each_member's_sign": {"agree": 6, "disagree": 0}, "on_each_pair's_order": {"agree": 10, "disagree": 0, "too_close_to_tell": 5}, "mean_difference": -14.5, "mean_absolute_difference_as_percent_of_the_mean_size": 30.2, "mean_absolute_difference_in_changes_between_members_as_percent_of_their_mean_size": 21.7}, "ωB97M-V in C-PCM against ωB97M-V": {"on_each_member's_sign": {"agree": 6, "disagree": 0}, "on_each_pair's_order": {"agree": 11, "disagree": 0, "too_close_to_tell": 4}, "mean_difference": 0.75, "mean_absolute_difference_as_percent_of_the_mean_size": 5.6, "mean_absolute_difference_in_changes_between_members_as_percent_of_their_mean_size": 28.5}, "CCSD(T) against ωB97M-V": {"on_each_member's_sign": {"agree": 2, "disagree": 0}, "on_each_pair's_order": {"agree": 1, "disagree": 0}, "mean_difference": 10.8, "mean_absolute_difference_as_percent_of_the_mean_size": 25.3, "mean_absolute_difference_in_changes_between_members_as_percent_of_their_mean_size": 8.0}}}]}